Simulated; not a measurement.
{"formula": "Ba4MgGe2N6", "space_group": "Fddd", "property": "band gap", "method": {"name": "HSE06, without phonons or spin–orbit coupling, but for the values that name the coupling", "program": "dft", "known_error": "In our tests on 150 semiconductors to which it gave 1 to 4 eV, HSE06 missed the measured gap by 0.3 eV on average, and was up to about 1 eV too narrow in ionic ones."}, "notes": ["HSE06's band edges were sought on its k-mesh, at points where the ground state's bands lie at or near their edges, and where its own levels pointed to a narrower gap. So a place that symmetry doesn't fix is usually taken from those bands, and is only rough.", "Coordinates of k are in the reciprocal axes of the conventional cell."], "values": {"band_gap_eV": 2.82, "gap_type": "indirect", "valence_top_at": "near k = (0.51, 0, 0.54)", "conduction_bottom_at": "Γ", "least_direct_gap_eV": 2.89, "least_direct_gap_at": "Γ", "band_gap_with_spin_orbit_eV": 2.83}, "structure": {"origin_choice": 2, "cell": {"a": 8.175, "b": 11.362, "c": 20.719}, "sites": [["Ba", "16g", 0.125, 0.125, 0.2936], ["Ba", "16g", 0.125, 0.125, 0.4761], ["Mg", "8a", 0.125, 0.125, 0.125], ["Ge", "16e", 0.4624, 0.125, 0.125], ["N", "16f", 0.125, 0.5011, 0.125], ["N", "32h", 0.0759, 0.3677, 0.4457]], "relaxed_in": "r²SCAN", "starting_structure": "a guess, made by putting other elements into another crystal's structure, and relaxing or resizing it with learned potentials"}, "ground_state": {"method": "r²SCAN", "program": "dft", "energy_above_hull_meV_per_atom": 0, "band_gap_eV": 2.25, "magnetic_order": "none"}, "notes_on_the_results": {"notes": ["The gap with spin–orbit coupling is HSE06's, plus the 0.01 eV that the coupling adds to the gap in r²SCAN on this structure."]}, "run_times": {"this_property": ["HSE06 single point with band energies (26 atoms, 24 k-points, bands at 3 k-points): 52 s on 16 vCPUs (AMD EPYC).", "r²SCAN+SOC single point with band energies (26 atoms, 24 k-points, with a search for the band edges over many further k-points): 37 s on 16 vCPUs (AMD EPYC).", "Together these used 24 vCPU-minutes.", "Of these, the runs added for a study of the band edges with spin–orbit coupling (methods run: r²SCAN+SOC) used 9.9 vCPU-minutes.", "A calculation may also rest on runs that weren't added for it."]}}